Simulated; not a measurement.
{"material": "amorphous Si₁₇S₈₃", "family": "chalcogenide glasses", "design": {"Ge": 0, "As": 0, "Sb": 0, "Si": 17, "Ga": 0, "chalcogens": {"S": 100}}, "nominal_atomic_percent": {"Si": 17, "S": 83.0}, "method": "One small cell of this glass, which a learned potential quenched from the melt. r²SCAN-D3 in the DFT code relaxed the atoms without spin, in a cell whose volume the potential had set, and HSE06 was run on the result. A gap lies between a cell's highest filled and lowest empty levels at Γ. The gap without tail states leaves about four orbitals per hundred atoms out of each band. The formation energy is from the elements' crystals, with no correction. The quench is many orders of magnitude faster than any real melt's, and the glass has no hydrogen or pores, so a deposited film may be denser or lighter. This composition may crystallise or unmix when it is really melted. In tests r²SCAN-D3 lowered the potential's resting cells by 20 to 75 meV/atom, so the potential's structures are approximate.", "check_against_measurements": "None of these values has been checked against measurements.", "atoms_in_the_cell": {"S": 68, "Si": 14}, "shows_crystalline_order": false, "formation_energy_ev_per_atom": -0.307, "r2scan_gap_ev": 2.272, "r2scan_gap_without_tail_states_ev": 2.798, "hse06_gap_ev": 3.079, "hse06_gap_without_tail_states_ev": 3.632, "relaxation": {"converged": true, "steps": 56, "energy_change_ev": -3.493, "largest_force_left_ev_per_angstrom": 0.057}, "structure_from_the_learned_potential": {"cubic_cell_side_angstrom": 13.413, "positions_angstrom": {"S": [[11.164, 12.584, 2.806], [4.842, 12.064, 9.042], [7.198, 3.836, 12.618], [3.825, 3.763, 7.154], [2.912, 12.234, 8.331], [2.351, 0.719, 8.994], [0.039, 6.232, 4.986], [7.131, 9.693, 4.504], [11.496, 7.198, 11.648], [8.629, 0.616, 0.746], [10.978, 11.934, 4.771], [10.929, 2.638, 7.275], [7.568, 7.194, 1.418], [1.471, 8.549, 7.598], [12.703, 2.136, 6.413], [7.399, 3.887, 7.42], [11.939, 4.162, 0.11], [10.574, 2.418, 3.109], [9.587, 11.083, 11.712], [2.011, 3.364, 4.11], [0.739, 5.439, 6.787], [2.103, 4.599, 0.718], [8.994, 3.704, 3.526], [6.098, 0.949, 7.041], [12.996, 10.038, 9.855], [0.482, 4.625, 10.973], [10.394, 4.473, 10.272], [2.449, 12.601, 1.795], [1.035, 1.698, 12.89], [11.745, 10.036, 4.744], [0.469, 6.866, 8.207], [0.1, 10.127, 3.734], [10.517, 7.41, 8.217], [5.301, 1.44, 1.779], [1.202, 11.595, 4.732], [4.7, 9.354, 6.652], [6.392, 5.563, 1.841], [3.079, 1.978, 12.567], [3.525, 6.205, 4.481], [12.205, 10.68, 0.228], [3.945, 9.084, 10.159], [1.19, 10.645, 10.959], [5.566, 3.332, 4.449], [9.853, 6.962, 3.709], [9.502, 6.595, 1.712], [4.647, 12.306, 4.655], [8.685, 1.335, 9.595], [9.59, 1.267, 6.461], [6.259, 3.14, 10.902], [7.982, 9.969, 7.998], [4.798, 10.865, 10.699], [5.918, 11.731, 1.228], [1.089, 6.039, 1.838], [9.84, 5.147, 4.709], [0.119, 10.082, 7.883], [7.288, 6.998, 6.899], [13.136, 0.273, 7.161], [6.927, 1.241, 10.674], [3.787, 0.063, 12.321], [7.848, 0.035, 3.84], [10.997, 12.549, 11.366], [12.017, 12.651, 13.146], [8.122, 7.272, 10.388], [0.312, 0.6, 9.103], [3.713, 9.524, 3.269], [2.26, 8.936, 11.329], [10.292, 9.999, 13.333], [5.65, 4.94, 0.033]], "Si": [[6.932, 0.084, 1.91], [10.126, 6.586, 10.138], [9.541, 0.571, 2.672], [6.793, 9.016, 6.508], [3.0, 11.52, 3.556], [5.697, 2.98, 6.536], [4.344, 13.15, 0.952], [1.644, 5.446, 3.81], [7.92, 1.839, 7.663], [11.917, 5.111, 11.614], [0.525, 3.777, 12.927], [5.084, 10.21, 4.753], [3.725, 4.173, 5.066], [8.476, 7.937, 8.39]]}}, "structure_relaxed_by_dft": {"cubic_cell_side_angstrom": 13.413, "positions_angstrom": {"S": [[11.328, 13.034, 1.703], [5.281, 11.853, 8.627], [6.053, 3.676, 13.243], [4.129, 4.263, 7.396], [3.391, 12.212, 8.012], [2.866, 0.802, 8.309], [12.824, 5.022, 6.108], [7.467, 9.492, 4.194], [11.829, 7.02, 11.774], [8.35, 1.051, 0.503], [12.25, 13.228, 3.563], [10.742, 1.845, 7.796], [6.943, 7.609, 0.484], [2.451, 7.266, 8.702], [12.414, 1.256, 6.846], [7.754, 3.818, 7.324], [11.289, 3.866, 13.396], [10.323, 2.517, 3.133], [9.098, 10.777, 11.119], [2.077, 3.146, 4.618], [0.684, 4.477, 7.665], [0.85, 5.335, 1.291], [8.606, 3.75, 2.818], [5.861, 1.297, 6.573], [0.603, 9.713, 9.853], [0.606, 4.123, 11.645], [10.88, 4.57, 9.882], [2.462, 12.331, 2.032], [0.576, 1.798, 1.004], [11.971, 11.486, 4.597], [0.847, 5.988, 9.001], [0.073, 10.194, 4.114], [11.191, 7.836, 8.33], [5.221, 1.252, 2.361], [1.728, 10.924, 5.15], [5.166, 8.725, 6.35], [5.666, 6.41, 1.554], [2.591, 2.272, 0.648], [2.531, 6.334, 4.898], [11.989, 10.717, 12.406], [4.826, 9.68, 11.085], [1.804, 10.981, 10.957], [5.493, 4.22, 4.485], [9.874, 6.765, 1.915], [8.678, 6.488, 0.311], [4.898, 11.869, 4.69], [7.436, 1.286, 9.803], [9.24, 0.563, 7.003], [6.647, 4.099, 11.298], [8.273, 9.945, 7.726], [5.48, 11.587, 10.662], [5.867, 11.921, 0.758], [13.034, 5.315, 2.961], [9.059, 5.561, 3.484], [1.603, 9.058, 8.17], [8.254, 6.941, 6.551], [13.235, 13.138, 7.98], [5.841, 2.567, 10.202], [3.364, 0.781, 12.852], [8.174, 13.057, 3.422], [10.403, 12.283, 10.183], [11.663, 12.668, 11.686], [8.558, 7.218, 10.108], [1.1, 0.594, 9.336], [4.004, 9.258, 2.985], [3.084, 9.95, 12.175], [9.974, 10.591, 12.916], [4.676, 5.139, 0.272]], "Si": [[6.91, 0.091, 1.771], [10.632, 6.697, 10.05], [9.576, 0.733, 2.219], [7.29, 8.783, 6.203], [3.214, 11.15, 3.622], [5.852, 3.439, 6.444], [4.212, 13.214, 1.166], [0.93, 4.942, 4.595], [7.604, 1.724, 7.711], [12.009, 4.879, 11.65], [13.399, 3.684, 0.214], [5.386, 9.794, 4.511], [3.559, 4.523, 5.349], [9.076, 8.027, 8.202]]}}, "run_times": ["a learned potential's quench at 0.5 K/ps in LAMMPS, 4 melts to a run, 4 runs (400 atoms): 4,321 to 4,569 s each on 4 vCPUs (Intel Xeon).", "a learned potential's quench of 6 small cells in LAMMPS (81 atoms): 223 s on 4 vCPUs (AMD EPYC).", "r²SCAN-D3 relaxation, 6 runs (78 to 82 atoms): 83 to 1,054 s each on 16 vCPUs (AMD EPYC, Intel Xeon).", "r²SCAN-D3 single point, 6 runs (78 to 82 atoms): 5 to 13 s each on 16 vCPUs (AMD EPYC, Intel Xeon).", "HSE06 single point, 5 runs (78 to 82 atoms): 12 to 29 s each on 16 vCPUs (AMD EPYC, Intel Xeon).", "HSE06 single point (81 atoms): 144 s on 16 vCPUs (AMD EPYC)."]}